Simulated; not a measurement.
{"reaction": "BBr3 + SiCl3 → BBr2 + SiBrCl3", "what": "Abstraction in the gas: SiCl3 takes Br from B.", "about": "One reaction of two uncharged molecules in the gas. The first is a precursor for atomic layer or chemical vapour deposition, a fragment of one or the product of its earlier exchanges, and the other a co-reactant, etchant, by-product or radical that it may meet. Such reactions run where doses overlap, and are only analogues of those on a surface. The reaction was listed by rule, so the same pair may react faster in another way, and its molecules may never have been made. Each is taken as a monomer, though some, such as BH3 and many of Al's, dimerise. Formulas show which atoms are joined, and no multiple bonds.", "method": {"program": "PySCF 2.15.1, in Gaussian basis sets with density fitting. Elements beyond Kr have scalar-relativistic core potentials, and lighter ones no relativity.", "search": "The learned potential OrbMol-v2 searched each molecule's shapes, conformers and spins. It sought the path from random guesses with the bonds half made, and by drawing the free molecules together, and followed each saddle down on both sides. Isomers of one complex are taken to interconvert freely.", "structures": "The lowest few forms of each molecule and the lowest path's saddles were relaxed in ωB97X-D3(BJ), in def2-TZVP with def2-SVP on C and H. So were that path's intermediates, and the reactants' complex and the deepest one where the potential binds them by over 34 kJ/mol, in one whole spin. That functional also gave the harmonic vibrations (by finite differences), the dipoles, the Mayer bond orders and the Hirshfeld charges, whose free atoms are spherical, spin-restricted Hartree–Fock ones.", "energies": "Single points on those structures in def2-TZVPD, with no counterpoise correction. ωB97M-V is the main method, and each molecule has the spin that is lowest in it. Open shells are unrestricted, and so is a singlet saddle, pair's complex or molecule with a partly filled d shell, where ωB97X-D3(BJ) finds that lower. Those states were tested for stability only in that functional, from which the others start. The d⁰ molecules of Cr, Ru and Os were tested too, unless a doubt says otherwise, but are taken as open shells only where all four functionals prefer that by 8 kJ/mol or more, since exact exchange favours it. Other singlet molecules are restricted and untested. r²SCAN has no exact exchange, and usually puts barriers too low. Spin–orbit coupling is left out, but for the levels of free O, OH and halogen atoms, which are from separate first-order PBE0 runs in our DFT code.", "CCSD(T)": "On restricted Hartree–Fock orbitals with a frozen core, in def2-TZVPP, plus MP2's change on going to def2-QZVPP. It isn't extrapolated to a complete basis. Transition metals' outer s and p shells, and the d shells of Ga to Br and In to I, are correlated in these valence bases with no counterpoise correction, which overbinds their saddles and complexes (by up to 26 kJ/mol, or 39%, in a few tests in MP2).", "thermal_terms": "Ideal gases at 1 bar, of rigid rotors with unscaled harmonic vibrations, each in one conformer. The entropy of modes under about 100 cm⁻¹ is damped by Grimme's formula. All the methods share these terms.", "rates": "Transition-state theory from the free reactants over each saddle, with Eckart's tunnelling. That is in series with their meeting, as hard spheres 5 Å across, and with the products' parting, by detailed balance with such a meeting (or for a single product, with its falling apart at kT/h). They're forward rates, in the limit of high pressure, with any complex in a steady state. An error of 10 kJ/mol changes one eightfold at 300 °C. The shared entropies' error can be tenfold too, and isn't in the spread."}, "known_errors": ["Against measurements on small molecules, ωB97M-V missed three of our five marks. Its reaction enthalpies are off by 7 kJ/mol on average (8%) in 27 cases with no transition metal, which passed, and by 20 (24%) in 14 with one, which missed. Its 16 rates of abstraction are off threefold on average, which passed. Its 12 other rates are off twentyfold, and their changes between like cases by 106%, which missed. The worst are its only two of transition metals: Ti(NMe2)4 with NH3 is ten million times too slow, for no known reason, and Fe(CO)4 with H2, which changes spin, 20,000 times too fast. Its 20 activation energies are off by 7 kJ/mol (42%), which missed. In that order CCSD(T), which lacks that Ti case, is off by 6%, 16%, elevenfold, eightfold and 21%. Four more cases have no calculated rate. Nearly all the rates are of silanes and germanes, and none is of Mo, W, Ru, Rh or Ir, nor of an exchange between centres, a silylation, an addition to an oxo or a transfer of O.", "In 47 random cases with a rate, most of them small, a separate search from other random starts gave one over ten times higher in 1 (2%), by 300,000 times, and over ten times lower in 2.", "DFT refines only the potential's lowest saddle for a stage, unless that fails. "], "molecules": {"BBr3": {"spin": "singlet", "reacting_bonds": ["B–Br 1.89 Å, order 1.38"], "charges_e": ["B +0.09"], "dipole_D": 0.0, "symmetry_number": 6}, "SiCl3": {"spin": "doublet", "dipole_D": 0.59, "symmetry_number": 3}, "BBr2": {"spin": "doublet", "dipole_D": 0.39, "symmetry_number": 2}, "SiBrCl3": {"spin": "singlet", "reacting_bonds": ["Si–Br 2.18 Å, order 1.25"], "charges_e": ["Si +0.32"], "dipole_D": 0.09, "symmetry_number": 3}}, "reaction_enthalpy_at_298_K_kJ_mol": {"ωB97M-V": 32.1, "PW6B95-D3(BJ)": 34.1, "PBE0-D3(BJ)": 34.5, "r²SCAN-D4": 29.7, "CCSD(T)": 28.0, "range": "6.5 kJ/mol, 21% of their mean size", "signs": "agree"}, "of_which_zero_point_kJ_mol": -1.6, "reaction_entropy_at_298_K_J_mol_K": 3.9, "ωB97M-V_reaction_free_energy_at_1_bar_kJ_mol": {"100 °C": 30.7, "200 °C": 30.4, "300 °C": 30.0, "400 °C": 29.7}, "paths": [{"whole_spin": "doublet", "tries": 240, "path": "The lowest found. A lower one may exist.", "stages": [{"saddle_between": "the reactants' complex and the products' complex, by descents in DFT", "imaginary_mode_cm-1": "150i", "enthalpy_over_the_free_reactants_at_298_K_kJ_mol": {"ωB97M-V": 45.7, "PW6B95-D3(BJ)": 38.8, "PBE0-D3(BJ)": 34.7, "r²SCAN-D4": 36.7, "CCSD(T)": 45.6, "range": "11.0 kJ/mol, 27% of their mean size", "signs": "agree"}, "of_which_zero_point_kJ_mol": 0.7, "entropy_at_298_K_J_mol_K": -173.3, "parting": ["B–Br 2.51 Å, order 0.35"], "forming": ["Si–Br 2.25 Å, order 1.03"], "other_bonds_between_the_two": ["B–Si 2.59 Å, order 0.30"], "charge_on_the_first_reactants_atoms_e": -0.01, "spin_on_them": 0.78, "structure_Å": "Br 0.00 0.00 0.00; B 1.80 -0.19 0.54; Br 2.30 1.67 2.15; Br 2.49 -1.78 1.29; Cl 4.47 3.53 0.52; Si 3.41 1.81 0.19; Cl 4.84 0.42 -0.13; Cl 2.29 2.25 -1.44"}], "lowest_complexes_found": [{"what": "the reactants' complex", "enthalpy_over_the_free_reactants_at_298_K_kJ_mol": {"ωB97M-V": -41.2, "PW6B95-D3(BJ)": -48.9, "PBE0-D3(BJ)": -52.1, "r²SCAN-D4": -43.7, "range": "10.9 kJ/mol, 23% of their mean size", "signs": "agree"}, "entropy_at_298_K_J_mol_K": -176.3, "parting": ["B–Br 1.94 Å, order 1.24"], "forming": ["Si–Br 3.14 Å, order 0.11"], "other_bonds_between_the_two": ["B–Si 2.19 Å, order 0.54"], "charge_on_the_first_reactants_atoms_e": -0.09, "spin_on_them": 0.62}]}], "rates": {"°C": [100, 200, 300, 400], "log10_rate_constant_cm3_per_molecule_and_s": {"ωB97M-V": [-22.0, -20.6, -19.6, -18.9], "PW6B95-D3(BJ)": [-21.0, -19.8, -19.0, -18.4], "PBE0-D3(BJ)": [-20.5, -19.4, -18.6, -18.1], "r²SCAN-D4": [-20.7, -19.6, -18.8, -18.2], "CCSD(T)": [-22.0, -20.6, -19.6, -18.9], "range": [1.5, 1.2, 1.0, 0.8]}, "ωB97M-V_log10_chance_per_collision": [-12.4, -11.0, -10.1, -9.4], "ωB97M-V_limited_at_300_°C_by": "a saddle", "ωB97M-V_tunnelling_factor_at_the_highest_saddle": [1.0, 1.0, 1.0, 1.0]}, "run_times": ["search over shapes, conformers and spins, with the learned potential OrbMol-v2, 4 runs (3 to 5 atoms): 11 to 14 s each on 4 vCPUs (AMD EPYC).", "ωB97X-D3(BJ) relaxations and vibrations, and single points in four functionals, in PySCF, 2 runs (4 to 5 atoms): 130 to 165 s each on 8 vCPUs (AMD EPYC).", "ωB97X-D3(BJ) relaxations and vibrations, and single points in four functionals, in PySCF, 2 runs (3 to 4 atoms): 84 to 217 s each on 4 vCPUs (AMD EPYC).", "search for a reaction's path, with the learned potential OrbMol-v2, 2 runs (8 atoms): 191 to 381 s each on 16 vCPUs (AMD EPYC).", "ωB97X-D3(BJ) saddle search and vibrations, and single points in four functionals, in PySCF (8 atoms): 4,118 s on 16 vCPUs (AMD EPYC).", "ωB97X-D3(BJ) relaxation of a complex, its vibrations, and single points in four functionals, in PySCF (8 atoms): 1,190 s on 16 vCPUs (AMD EPYC).", "CCSD(T) in a triple-zeta basis, and MP2 in that and a quadruple-zeta one, in PySCF (8 atoms): 12,046 s on 32 vCPUs (Intel Xeon).", "CCSD(T) in a triple-zeta basis, and MP2 in that and a quadruple-zeta one, in PySCF, 4 runs (3 to 5 atoms): 186 to 302 s each on 8 vCPUs (AMD EPYC)."]}